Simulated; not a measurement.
{"material": "Pm-3m LaZn(100) on Pnma Cs₂S(100)", "family": "metals on semiconductors and insulators", "design": {"substrate": "Cs2S", "film": "LaZn", "fit": 1}, "method": "One abrupt interface between two stoichiometric slabs in vacuum, at 0 K, with the film strained to the substrate. Indices are on the axes of each space group's standard setting. Each crystal was relaxed beforehand in r²SCAN+rVV10 in VASP. The learned potential PET-MAD ranked its faces and endings, and with D3 chose the arrangement, and but for magnetic metals and some other magnets set the film's thinning and inner displacements and each slab's far face, which DFT holds as they are. r²SCAN+rVV10 in our DFT code (PAW, 480 eV, dipole correction) relaxed up to 6 Å on each side of the interface, and the same atoms of each slab alone, for up to three pairs of endings. The values are those of the pair with the highest work of separation less the cost of its two cuts, which is the potential's less what the bare slabs gain in DFT. Band edges are those of the unstrained bulk crystals in HSE06, plus any spin–orbit shift from r²SCAN in VASP, lined up by the atoms' potentials in each slab's middle, and followed to the interface along any field there.", "check_against_measurements": {"summary": "The barriers were compared with published measurements on 249 pairs, whatever face was measured and with a pair's two barriers related by its measured gap, and were 0.45 eV off for electrons and 0.53 for holes (root mean square), with the largest misses on wide gaps. Their differences between two substrates under one metal beat predicting none, though for electrons only narrowly without the gaps of over 5 eV, but those between two metals on one substrate didn't: they were 0.44 eV off against 0.38, though 70% of those measured at 0.2 eV or more had the right sign. The works were compared with those of 62 pairs, mostly from liquid drops on ceramics or glass and then raised by 28% (the median by which the solid metals' calculated surface energies exceed their liquids' measured surface tensions), and were 0.76 J/m² too high on average, most of all on nitrides, SiC and diamond, and their differences were worse than predicting none (1.04 against 0.54 J/m²). The dipole is unchecked. Where two metals' barriers were calculated to differ by 0.65 eV or more, the measured difference was typically a third of that, so a ranking of metals is the calculation's, and may not hold in real contacts. The 25 electron barriers that were calculated at 0.6 eV or less, with 1.5 eV or more for holes, were 0.5 eV too low on average. About a fifth of the library was added after this comparison: most of its magnets, ordered alloys and semimetals, every crystal of over 24 atoms, and those with Pr, Nd or a noble gas. Eleven electron barriers with those metals, seven of them Cr's, were then 0.77 eV off, or 0.43 without Cr on BN, which was 2.2 eV too low. Three more were stopped unfinished.", "properties": {"electron barrier": {"bar": "missed, with an error in a change of substrate of 0.63 eV, against a bar of 0.40 and 1.31 for predicting no change", "least_change_taken_as_resolved": "0.65 eV"}, "hole barrier": {"bar": "missed, with an error in a change of substrate of 0.80 eV, against a bar of 0.40 and 1.71 for predicting no change", "least_change_taken_as_resolved": "0.8 eV"}}, "failed": {"a barrier's change between two metals on one substrate": "an error of 0.44 eV, against a bar of 0.40 and 0.38 for predicting no change", "work of separation": "an error in a change of 1.04 J/m², against a bar of 0.45 and 0.54 for predicting no change"}}, "known_limit": "Against measurements of liquid metals on crystals with a gap, this method's works of separation did worse than predicting no change. They are those of ideal, clean faces, and can be many times the measured ones, above all on diamond, SiC and nitrides.", "warnings": ["Nothing tests how far the two crystals would react in time, or whether this interface could be grown. Other faces, endings or oxygen contents can give very different values."], "caution": "Some of these results are doubtful; see the notes after them.", "substrate": {"formula": "Cs2S", "space_group": "Pnma", "lattice_lengths_A": [8.469, 5.354, 10.415], "face": "(100)", "cells_in_the_ending": 1, "outer_planes_before_relaxing": "Cs, Cs at 1.0 Å, S₂ at 1.9 Å, Cs at 2.8 Å", "on_the_relaxed_bare_face": "each element's outermost atom lies at a depth of 0.0 Å for Cs and 1.3 Å for S", "hse06_gap_eV": 3.22, "r2scan_rvv10_gap_without_spin_orbit_coupling_eV": 2.75, "spin_orbit_coupling_included": true, "bare_ionisation_energy_eV": 2.93, "bare_electron_affinity_eV": -0.29}, "film": {"formula": "LaZn", "space_group": "Pm-3m", "lattice_lengths_A": [3.736, 3.736, 3.736], "face": "(100)", "cells_in_the_ending": 1, "outer_planes_before_relaxing": "Zn, La at 1.9 Å", "on_the_relaxed_bare_face": "each element's outermost atom lies at a depth of 0.0 Å for Zn and 1.8 Å for La", "note": "The lattice lengths are the unstrained crystal's, and the bare levels the strained film's.", "bare_work_function_eV": 4.23}, "fit": "4 cells of LaZn(100) on 1 of Cs₂S(100), with [011] along [010], in 55.8 Å² and 62 atoms; the film is strained by +1.3% and −1.5% in the plane and +0.1% along its normal", "values": {"electron_barrier_eV": 1.51, "hole_barrier_eV": 1.71, "work_of_separation_J_per_m2": 0.57, "shortest_distance_across_A": 2.29, "interface_dipole_eV": 3.01}, "standard_errors": {}, "definitions": {"electron_barrier_eV": "The substrate's conduction edge less the Fermi level.", "hole_barrier_eV": "The Fermi level less the substrate's valence edge.", "work_of_separation_J_per_m2": "The energy to part the interface into two relaxed slabs, with the film still strained.", "shortest_distance_across_A": "The shortest distance between an atom of the substrate and one of the film.", "interface_dipole_eV": "How far joining raises the film's levels against the substrate's, from where a common vacuum level puts them."}, "search": ["the learned potential PET-MAD, with D3's dispersion, relaxed 32 placings of 4 pairs of endings, and has a work of separation of 0.54 J/m² for this one", "Cs₂S ends, before relaxing and in one cell of its face, in Cs, Cs at 1.0 Å, S₂ at 1.9 Å, Cs at 2.8 Å", "LaZn ends, before relaxing and in one cell of its face, in Zn, La at 1.9 Å"], "other_endings": ["in the same DFT with LaZn ending in La, Zn at 1.9 Å, which ranks 0.22 J/m² behind: electron barrier 0.32 eV, hole barrier 2.90 eV, dipole +2.91 eV and work of separation 0.36 J/m², with a bare work function of 2.95 eV for LaZn and La–S nearest across (its joined cell's furthest atom, of Cs, moved 1.13 Å; less sure, for a field in a slab)", "in the same DFT with Cs₂S ending in Cs, Cs at 1.5 Å, S₂ at 2.3 Å, which ranks 0.30 J/m² behind: electron barrier 2.80 eV, hole barrier 0.42 eV, dipole +2.26 eV and work of separation 0.30 J/m², with a bare ionisation energy of 2.38 eV for Cs₂S and Zn–Cs nearest across (its joined cell's furthest atom, of Cs, moved 1.05 Å; less sure, for charge in r²SCAN's own bands and states deep in a bare slab's gap)"], "bonding": "shortest distance across 2.29 Å (Zn–S, the film's atom first); contacts within 1.17 times their covalent radii and 0.7 Å of both atoms' shortest: Zn–S 1.8 per nm² at 2.29 Å, Zn–Cs 10.8 per nm² at 3.54–3.88 Å, La–Cs 1.8 per nm² at 4.16 Å", "structure": {"cell_A": [[5.354, 0.0, 0.0], [0.0, 10.415, 0.0], [0.0, 0.0, 48.0]], "symbols": "Cs Cs S S Cs Cs Cs Cs S S Cs Cs Cs Cs S S Cs Cs Cs Cs S S Cs Cs Cs Cs S S Cs Cs La Zn La Zn La Zn La Zn La Zn La Zn La Zn La Zn La Zn La Zn La Zn La Zn La Zn La Zn La Zn La Zn", "substrate_atoms": 30, "positions_from_the_learned_potential_A": [[1.35, 7.26, 6.6], [1.33, 1.04, 6.94], [1.34, 4.09, 8.26], [4.01, 9.22, 8.01], [4.02, 5.87, 9.14], [4.02, 1.85, 9.95], [1.34, 8.66, 10.5], [1.34, 4.43, 11.68], [1.34, 1.16, 12.41], [4.02, 6.37, 12.54], [4.02, 9.66, 13.33], [4.02, 3.38, 14.37], [1.34, 7.03, 14.81], [1.34, 0.76, 15.84], [1.34, 4.05, 16.64], [4.02, 9.26, 16.77], [4.02, 5.97, 17.57], [4.02, 1.82, 18.6], [1.34, 8.59, 19.04], [1.34, 4.45, 20.08], [1.34, 1.16, 20.87], [4.02, 6.37, 21.01], [4.02, 9.65, 21.85], [4.01, 3.35, 22.65], [1.31, 6.99, 23.32], [1.38, 0.65, 24.4], [1.31, 4.03, 24.76], [4.08, 9.36, 25.52], [3.95, 6.03, 26.09], [4.02, 2.38, 26.43], [1.57, 4.29, 41.4], [4.25, 4.29, 39.74], [1.58, 4.3, 37.8], [4.25, 4.3, 36.0], [1.58, 4.3, 34.13], [4.41, 4.29, 32.24], [1.76, 4.33, 30.72], [4.59, 4.31, 29.3], [1.57, 9.5, 41.4], [4.25, 9.5, 39.74], [1.58, 9.5, 37.8], [4.25, 9.51, 36.0], [1.58, 9.51, 34.13], [4.33, 9.49, 32.36], [1.48, 9.47, 29.99], [4.19, 9.31, 27.84], [4.25, 6.89, 41.4], [1.58, 6.9, 39.74], [4.25, 6.9, 37.8], [1.58, 6.9, 36.0], [4.25, 6.9, 34.13], [1.44, 7.05, 32.21], [4.09, 7.17, 30.38], [1.28, 6.58, 28.82], [4.25, 1.68, 41.4], [1.58, 1.69, 39.74], [4.25, 1.69, 37.8], [1.58, 1.7, 36.0], [4.25, 1.7, 34.13], [1.46, 1.57, 32.19], [4.12, 1.42, 30.41], [1.35, 1.99, 28.97]], "relaxed_positions_A": [[1.35, 7.26, 6.6], [1.33, 1.04, 6.94], [1.34, 4.09, 8.26], [4.01, 9.22, 8.01], [4.02, 5.87, 9.14], [4.02, 1.85, 9.95], [1.34, 8.66, 10.5], [1.34, 4.43, 11.68], [1.34, 1.16, 12.41], [4.02, 6.37, 12.54], [4.02, 9.66, 13.33], [4.02, 3.38, 14.37], [1.34, 7.03, 14.81], [1.34, 0.76, 15.84], [1.34, 4.05, 16.64], [4.02, 9.26, 16.77], [4.02, 5.97, 17.57], [4.02, 1.82, 18.6], [1.34, 8.59, 19.04], [1.34, 4.45, 20.08], [1.34, 1.16, 20.87], [4.02, 6.37, 21.01], [4.01, 9.65, 21.86], [3.99, 3.33, 22.61], [1.29, 6.99, 23.31], [1.34, 0.64, 24.41], [1.28, 4.01, 24.72], [4.04, 9.35, 25.53], [3.91, 6.02, 26.06], [3.97, 2.38, 26.38], [1.66, 4.3, 41.47], [4.34, 4.3, 39.81], [1.66, 4.31, 37.88], [4.34, 4.31, 36.08], [1.66, 4.31, 34.2], [4.53, 4.29, 32.3], [1.89, 4.34, 30.8], [4.75, 4.31, 29.23], [1.66, 9.51, 41.47], [4.34, 9.51, 39.81], [1.66, 9.51, 37.88], [4.34, 9.52, 36.08], [1.66, 9.52, 34.2], [4.56, 9.51, 32.33], [1.42, 9.48, 29.92], [4.28, 9.3, 27.81], [4.33, 6.9, 41.47], [1.66, 6.91, 39.81], [4.34, 6.91, 37.88], [1.66, 6.91, 36.08], [4.34, 6.91, 34.2], [1.38, 7.08, 32.22], [4.07, 7.13, 30.41], [1.2, 6.51, 28.79], [4.33, 1.7, 41.47], [1.66, 1.7, 39.81], [4.34, 1.7, 37.88], [1.66, 1.71, 36.08], [4.34, 1.71, 34.2], [1.4, 1.57, 32.2], [4.09, 1.48, 30.43], [1.26, 2.11, 28.9]], "largest_force_eV_per_A": 0.041}, "notes_on_the_results": {"warnings": ["In the joined cell, through much of the slab of LaZn, some distances between neighbours have changed by about 0.5 Å beyond any strain, so it may no longer have the structure that is named."]}, "run_times": ["structure search with the learned potential PET-MAD and D3 (62 atoms): 180 s on 16 vCPUs (AMD EPYC).", "r²SCAN+rVV10 potentials and edges of a bulk crystal in our DFT code (12 atoms): 11 s on 16 vCPUs (AMD EPYC).", "HSE06 band edges of a bulk crystal in our DFT code (12 atoms): 7 s on 16 vCPUs (AMD EPYC).", "r²SCAN+rVV10 relaxation of a slab in our DFT code, 5 runs (32 to 62 atoms): 86 to 1,261 s each on 16 vCPUs (AMD EPYC, Intel Xeon).", "r²SCAN+rVV10 single point of a slab in our DFT code, 5 runs (32 to 62 atoms): 95 to 1,440 s each on 16 vCPUs (AMD EPYC, Intel Xeon).", "r²SCAN+rVV10 relaxation of a slab in our DFT code, 2 runs (30 atoms): 29 to 74 s each on 16 vCPUs (AMD EPYC, Intel Xeon).", "r²SCAN+rVV10 single point of a slab in our DFT code, 2 runs (30 atoms): 24 to 26 s each on 16 vCPUs (AMD EPYC)."]}